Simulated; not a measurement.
{"formula": "Li7CrN4", "space_group": "P4_2/nmc", "property": "Bader charges", "method": {"name": "r²SCAN, with Bader's analysis of the density", "program": "our DFT code", "known_error": "In our tests on over 100 crystals, our DFT code's and VASP's mean charges of an element differed by 0.01 e in the median, and by about 0.3 e at most, in perchlorates, where our DFT code's match a calculation with all the electrons."}, "notes": ["A Bader charge is not an oxidation state: in a salt it's usually smaller, and in an alloy it also counts how the atoms share the space.", "Our own script averages the atoms' charges, and gives any maximum of the density on a bond between two like atoms of a non-metal or metalloid to those atoms.", "The remaining notes are on the crystal's structure and ground state.", "r²SCAN can choose the wrong magnetic order, or give one to a crystal that really has none."], "caution": "The crystal's structure or ground state is in some doubt; see the notes after the results.", "values": {"mean_charges_e": {"Li": 0.86, "Cr": 1.64, "N": -1.91}, "mean_basin_volumes_Å3": {"Li": 3.0, "Cr": 8.3, "N": 19.5}}, "structure": {"origin_choice": 2, "cell": {"a": 6.687, "c": 4.804}, "sites": [["Li", "2a", 0.75, 0.25, 0.75], ["Li", "4d", 0.25, 0.25, 0.1599], ["Li", "8f", 0.0128, 0.9872, 0.25], ["Cr", "2b", 0.75, 0.25, 0.25], ["N", "8g", 0.25, 0.524, 0.9571]], "relaxed_in": "r²SCAN", "starting_structure": "a guess, made by putting other elements into another crystal's structure, and relaxing or resizing it with learned potentials"}, "ground_state": {"method": "r²SCAN", "program": "our DFT code", "energy_above_hull_meV_per_atom": 0, "magnetic_order": "antiferromagnetic"}, "notes_on_the_results": {"notes": ["The remaining notes are on the crystal's structure and ground state.", "Calculated moments can open a gap as narrow as this crystal's in one that is really a metal, as r²SCAN's do in TaSe₂, though a real gap may also be wider."]}, "run_times": {"this_property": ["Our DFT code, r²SCAN single point with Bader charges (24 atoms, 432 k-points, spin-polarised): 51 s on 16 vCPUs (Intel Xeon)."]}}